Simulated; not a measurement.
{"property": "nucleation of a metal on a surface: a small cluster, flat against heaped", "metal": "Bi", "atoms": 2, "substrate": "monolayer WS₂", "series": ["Bi clusters on monolayer WS₂, by the number of atoms", "Clusters of 2 atoms on monolayer WS₂, by the metal", "Clusters of 2 Bi atoms, by the substrate"], "slab": "It's one free-standing layer. Its cell has 48 atoms.", "method": "Plane-wave PAW DFT in our DFT code, with a dipole correction, a 2×2 k-mesh and 0.03 eV of Gaussian smearing, from which the energies are extrapolated to none. r²SCAN+rVV10 (cutoff 450 eV) chose the structures. PBEsol (420 eV) and rev-vdW-DF2 (420 eV) relaxed those again wherever they give a value, with no wider search. Each of these has its own lattice constant. HSE06+D3(BJ) (420 eV) gives single points on r²SCAN+rVV10's structures. In our DFT code each final energy had a search for lower electronic states with collinear spins, which doesn't try every magnetic order. There is no spin–orbit, zero-point or thermal term, and no vibrations were calculated. The free atom is in each method's lowest state, which needn't be the real atom's.", "search": "The learned potentials PET-MAD-S v1.6.0 and PET-OMat-S v1.0.0 (with D3) and a third one relaxed 350 random, grown and altered starts, and any that split or came within 4.3 Å of its periodic image was dropped. r²SCAN+rVV10 at 450 eV on a 1×1 k-mesh shifted off Γ began to relax 10 of their low structures, and went on with 6, of which 4 had the full settings. A potential also chose some of the relaxations' steps, but every structure here ends on DFT's own forces (at most 0.06 eV/Å, or 0.08 in the other relaxed methods).", "definitions": "A cluster is heaped if an atom sits on top of others, or stands over 1.2 Å above one and clearly further from the slab, so an upright one counts. Any other is called flat, and can be tilted, puckered or even three-dimensional. Either may be a saddle. One under which a bond of the slab has parted counts apart, as reacted. Reactions, alloying and defects weren't searched for. But for their difference, the energies are of the lower of flat and heaped, and a positive binding is a gain.", "known_errors": "This method missed our own marks against measurements. In r²SCAN+rVV10, dimers' binding on metals had a median error of 47% (0.09 eV; always guessing the measured median gives 34%), too strong in 6 of 14, with the right sign in 10 of 11 changes over 0.1 eV. Lone atoms' binding, nearly all on metals, had a median error of 26% (0.53 eV; always guessing the measured median gives 15%), too strong in 21 of 26, with the right sign in 48 of 62 changes over 0.1 eV. Whether the flat cluster of six is the lower gave the observed wetting in 50 of 59 pairs, and wrongly said 'wets' in 9 and 'does not wet' in 0, while guessing that metals alone are wetted gets 50. No nitride, silica or passivated face was among these. A search of twice the effort from another seed, on 25 random pairs of this sort, ended over 0.1 eV lower for 8 of 129 structures and as much higher for 1 (by at most 1.2 eV, or 11% of that one's binding against free atoms). It found 6 forms that the first hadn't, and missed 3. With a denser mesh (and a metal one layer thicker) or a wider sheet, the binding per atom of 12 clusters of four against free atoms moved by at most 0.09 eV (2%). Heaped less flat moved by at most 0.11 eV (10% of its mean size), but for one case whose new search missed the lowest heap, by 2.0 eV.", "energies_eV": {"binding per atom, against lone adatoms": {"r²SCAN+rVV10": 1.04, "PBEsol": 1.39, "rev-vdW-DF2": 1.34, "HSE06+D3(BJ)": 1.06}, "binding of the last atom, against a lone adatom": {"r²SCAN+rVV10": 2.08, "PBEsol": 2.79, "rev-vdW-DF2": 2.68, "HSE06+D3(BJ)": 2.13}, "binding per atom, against free atoms": {"r²SCAN+rVV10": 1.32, "PBEsol": 1.62, "rev-vdW-DF2": 1.67, "HSE06+D3(BJ)": 1.58}}, "agreement_on_the_sign": {"binding per atom, against lone adatoms": "all 4 methods agree"}, "forms_not_found": {"heaped": "Of the heaped structures that r²SCAN+rVV10 followed, 2 became flat."}, "structures_in_r²SCAN+rVV10": {"surface_cell_ang": [[12.68, 0.0], [6.34, 10.98]], "flat": {"shape": "a line", "raised_atoms": 0, "distances_between_neighbours_ang": [2.67], "each_atom's_nearest_in_the_slab_ang": ["S 3.59", "S 3.72"], "heights_over_the_clean_slab's_highest_atom_but_H_ang": [3.51, 3.38], "largest_move_of_a_slab_atom_but_H_ang": 0.01, "bader_charge_e": 0.11, "atoms'_Hirshfeld_moments_muB": [0.8, -0.8], "moment_of_the_cell_muB": 0.0, "highest_filled_and_lowest_empty_level_on_the_mesh_from_the_vacuum_eV": [-5.4, -3.71], "binding_within_the_cluster_lifted_off_and_frozen_eV": 2.24, "binding_of_that_frozen_cluster_to_the_slab_eV": 0.39, "distance_to_its_periodic_image_ang": 10.2, "atoms_from_its_middle_ang": ["Bi 0.97 0.91 0.07", "Bi -0.97 -0.91 -0.07"], "nearest_slab_atoms_ang": ["S 1.65 0.65 -3.45", "S 0.06 -2.09 -3.44", "S -1.53 0.65 -3.45"]}}, "states_in_HSE06+D3(BJ)": {"flat": {"moment_of_the_cell_muB": 0.0, "highest_filled_and_lowest_empty_level_on_the_mesh_from_the_vacuum_eV": [-5.52, -3.52]}, "clean slab": {"band_edges_from_the_vacuum_on_a_3x3_mesh_through_Gamma_eV": [-6.12, -3.79]}}, "lone_adatom": {"binding_against_the_free_atom_eV": {"r²SCAN+rVV10": 0.28, "PBEsol": 0.23, "rev-vdW-DF2": 0.33, "HSE06+D3(BJ)": 0.52}, "in_r²SCAN+rVV10": {"each_atom's_nearest_in_the_slab_ang": ["S 3.62"], "heights_over_the_clean_slab's_highest_atom_but_H_ang": [3.13], "largest_move_of_a_slab_atom_but_H_ang": 0.0, "bader_charge_e": 0.1, "atoms'_Hirshfeld_moments_muB": [2.7], "moment_of_the_cell_muB": 3.0, "highest_filled_and_lowest_empty_level_on_the_mesh_from_the_vacuum_eV": [-5.27, -3.69]}}, "free_atom's_unpaired_electrons": {"r²SCAN+rVV10": 3.0, "PBEsol": 3.0, "rev-vdW-DF2": 3.0, "HSE06+D3(BJ)": 3.0, "r²SCAN+rVV10 in VASP": 3.0}, "clean_slab_in_r²SCAN+rVV10": {"band_edges_from_the_vacuum_on_a_3x3_mesh_through_Gamma_eV": [-5.95, -3.98]}, "run_times": ["relaxations with a learned potential, and not DFT, 6 runs (49 to 50 atoms): 1 to 7 s each on one shared H100.", "search for a cluster's structures on the learned potential PET-MAD-S v1.6.0, 2 runs (49 to 50 atoms): 67 to 217 s each on 8 vCPUs (AMD EPYC).", "search for a cluster's structures on the learned potential PET-OMat-S v1.0.0, 2 runs (49 to 50 atoms): 60 to 174 s each on 8 vCPUs (AMD EPYC).", "r²SCAN+rVV10 points of a first look at a cluster, in our DFT code, 6 runs (49 to 50 atoms): 143 to 310 s each on 8 vCPUs (AMD EPYC 9755, Intel Xeon).", "r²SCAN+rVV10 points of a first look at a cluster (first steps chosen on PET-MAD-S v1.6.0, corrected to them), in our DFT code, 7 runs (49 to 50 atoms): 107 to 598 s each on 8 vCPUs (AMD EPYC, AMD EPYC 9755, Intel Xeon).", "r²SCAN+rVV10 points of a first look at a cluster (first steps chosen on PET-OMat-S v1.0.0, corrected to them), in our DFT code, 5 runs (49 to 50 atoms): 130 to 362 s each on 8 vCPUs (AMD EPYC, AMD EPYC 9755, Intel Xeon).", "r²SCAN+rVV10 points that relax a cluster, in our DFT code, 2 runs (50 atoms): 204 to 226 s each on 8 vCPUs (Intel Xeon).", "r²SCAN+rVV10 points that relax a cluster (first steps chosen on PET-MAD-S v1.6.0, corrected to them), in our DFT code, 4 runs (49 to 50 atoms): 104 to 242 s each on 8 vCPUs (Intel Xeon).", "r²SCAN+rVV10 points that relax a cluster, with the search for lower states, in our DFT code, 3 runs (49 to 50 atoms): 164 to 466 s each on 16 vCPUs (AMD EPYC, AMD EPYC 9755, Intel Xeon).", "r²SCAN+rVV10 points that relax a cluster, with the search for lower states (first steps chosen on PET-OMat-S v1.0.0, corrected to them), in our DFT code (50 atoms): 406 s on 16 vCPUs (Intel Xeon 6975P-C).", "r²SCAN+rVV10 points that relax a cluster, with the search for lower states (first steps chosen on PET-MAD-S v1.6.0, corrected to them), in our DFT code, 2 runs (50 atoms): 797 to 864 s each on 16 vCPUs (Intel Xeon 6975P-C, Intel Xeon Platinum 8488C).", "PBEsol points that relax a cluster, with the search for lower states, in our DFT code, 2 runs (49 to 50 atoms): 140 to 174 s each on 16 vCPUs (Intel Xeon 6975P-C).", "rev-vdW-DF2 points that relax a cluster, with the search for lower states, in our DFT code, 2 runs (49 to 50 atoms): 150 to 280 s each on 16 vCPUs (Intel Xeon).", "HSE06+D3(BJ) single point of a cluster on its slab, with the search for lower states, in our DFT code, 2 runs (49 to 50 atoms): 889 to 1,004 s each on 32 vCPUs (AMD EPYC 9755).", "r²SCAN+rVV10 single points of a cluster lifted off its slab, with the search for lower states, in our DFT code (2 atoms): 138 s on 8 vCPUs (Intel Xeon).", "r²SCAN+rVV10 scan of a sheet's lattice constant in our DFT code (3 atoms): 13 s on 8 vCPUs (AMD EPYC).", "r²SCAN+rVV10 relaxation of a clean slab in our DFT code (48 atoms): 75 s on 16 vCPUs (AMD EPYC).", "test of whether clusters break a slab's bonds, on the learned potential PET-MAD-S v1.6.0 (52 atoms): 63 s on 4 vCPUs (Intel Xeon).", "test of whether clusters break a slab's bonds, on the learned potential PET-OMat-S v1.0.0 (52 atoms): 72 s on 4 vCPUs (Intel Xeon).", "PBEsol scan of a sheet's lattice constant in our DFT code (3 atoms): 12 s on 8 vCPUs (AMD EPYC).", "PBEsol relaxation of a clean slab in our DFT code, 2 runs (48 atoms): 8 to 68 s each on 16 vCPUs (AMD EPYC).", "rev-vdW-DF2 scan of a sheet's lattice constant in our DFT code (3 atoms): 23 s on 8 vCPUs (AMD EPYC).", "rev-vdW-DF2 relaxation of a clean slab in our DFT code, 2 runs (48 atoms): 11 to 86 s each on 16 vCPUs (AMD EPYC, Intel Xeon).", "r²SCAN+rVV10 single point of a clean slab, with the search for lower states, in our DFT code (48 atoms): 66 s on 16 vCPUs (AMD EPYC).", "r²SCAN+rVV10 states of a free atom in our DFT code (1 atoms): 44 s on 8 vCPUs (AMD EPYC).", "r²SCAN+rVV10 single point of a clean slab, for its band edges, in our DFT code (48 atoms): 8 s on one H200.", "PBEsol single point of a clean slab, with the search for lower states, in our DFT code (48 atoms): 32 s on 16 vCPUs (AMD EPYC).", "PBEsol states of a free atom in our DFT code (1 atoms): 13 s on 8 vCPUs (AMD EPYC).", "rev-vdW-DF2 single point of a clean slab, with the search for lower states, in our DFT code (48 atoms): 40 s on 16 vCPUs (AMD EPYC).", "rev-vdW-DF2 states of a free atom in our DFT code (1 atoms): 22 s on 8 vCPUs (AMD EPYC).", "HSE06+D3(BJ) single point of a clean slab, with the search for lower states, in our DFT code (48 atoms): 23 s on one H200.", "HSE06+D3(BJ) states of a free atom in our DFT code (1 atoms): 27 s on 8 vCPUs (AMD EPYC).", "HSE06+D3(BJ) single point of a clean slab, for its band edges, in our DFT code (48 atoms): 8 s on one H200."]}